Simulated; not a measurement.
{"material": "P-3m1 CaZn₂As₂(0001) on R-3m Ge₄As₂Te₇(0001)", "family": "junctions of semiconductors and insulators", "design": {"substrate": "Ge4As2Te7", "film": "CaZn2As2", "fit": 1}, "method": "One abrupt interface between two stoichiometric slabs in vacuum, at 0 K, with the film strained to the substrate. Indices are on the axes of each space group's standard setting. Each crystal was relaxed beforehand in r²SCAN+rVV10 in VASP. The learned potential PET-MAD ranked its faces and endings, and with D3 chose the arrangement, and but for magnetic metals and some other magnets set the film's thinning and inner displacements and each slab's far face, which DFT holds as they are. r²SCAN+rVV10 in our DFT code (PAW, 480 eV, dipole correction) relaxed up to 6 Å on each side of the interface, and the same atoms of each slab alone, for up to three pairs of endings. The values are those of the pair with the highest work of separation less the cost of its two cuts, which is the potential's less what the bare slabs gain in DFT. Band edges are those of the unstrained bulk crystals in HSE06, plus any spin–orbit shift, lined up by the atoms' potentials in each slab's middle, and followed to the interface along any field there. The spin–orbit shifts of Ge₄As₂Te₇ are HSE06's own, on that build. They're how far the whole zone's edges move, against the mean potential, when the coupling is turned on. The spin–orbit shifts of CaZn₂As₂ are from r²SCAN in VASP.", "check_against_measurements": {"summary": "The valence offsets were compared with published measurements on 103 pairs, whatever face was measured, and the conduction offsets on 40, many of them derived from measured gaps. They were 0.91 and 0.93 eV off (root mean square). Half of the valence offsets were within 0.38 eV, but 19 missed by over 1 eV, and the worst by 3.9 eV. Sorted afterwards, those with a face that is said to be made neutral by a partly filled plane, or with a warning of a field, did no better than predicting no change, and those with a gap of over 6 eV were about 1.2 eV off. The work and the dipole are unchecked. About a fifth of the library was added after this comparison: most of its magnets, ordered alloys and semimetals, every crystal of over 24 atoms, and those with Pr, Nd or a noble gas.", "properties": {"valence offset": {"bar": "missed, with a mean error in a change of 0.92 eV, against a bar of 0.35 and 1.76 for predicting no change", "least_change_taken_as_resolved": "0.95 eV"}, "conduction offset": {"bar": "missed, with a mean error in a change of 0.70 eV, against a bar of 0.35 and 1.42 for predicting no change", "least_change_taken_as_resolved": "0.95 eV"}}}, "known_limit": "Our DFT code often warns that a k-mesh, which is shifted off Γ, lacks the crystal's symmetry. For 107 bulk crystals with that warning, the HSE06 gaps were within 0.1 eV of VASP's. Its effect on the slabs is untested.", "warnings": ["Nothing tests how far the two crystals would react in time, or whether this interface could be grown. Other faces, endings or oxygen contents can give very different values."], "caution": "Some of these results are doubtful; see the notes after them.", "substrate": {"formula": "Ge4As2Te7", "space_group": "R-3m", "lattice_lengths_A": [4.142, 4.142, 70.963], "face": "(0001)", "cells_in_the_ending": 1, "outer_planes_before_relaxing": "Te, As at 1.5 Å", "on_the_relaxed_bare_face": "each element's outermost atom lies at a depth of 0.0 Å for Te, 1.5 Å for As and 5.1 Å for Ge", "hse06_gap_eV": 0.12, "r2scan_rvv10_gap_without_spin_orbit_coupling_eV": 0.11, "spin_orbit_coupling_included": true, "bare_ionisation_energy_eV": 4.48, "bare_electron_affinity_eV": 4.36}, "film": {"formula": "CaZn2As2", "space_group": "P-3m1", "lattice_lengths_A": [4.134, 4.134, 6.963], "face": "(0001)", "cells_in_the_ending": 1, "outer_planes_before_relaxing": "Zn, As at 0.8 Å, Ca at 2.6 Å", "on_the_relaxed_bare_face": "each element's outermost atom lies at a depth of 0.0 Å for Zn, 0.4 Å for As and 2.3 Å for Ca", "note": "The lattice lengths are the unstrained crystal's, and the bare levels the strained film's.", "hse06_gap_eV": 1.21, "r2scan_rvv10_gap_without_spin_orbit_coupling_eV": 0.89, "spin_orbit_coupling_included": true, "bare_ionisation_energy_eV": 4.58, "bare_electron_affinity_eV": 3.37}, "fit": "1 cell of CaZn₂As₂(0001) on 1 of Ge₄As₂Te₇(0001), with [2-1-10] along [1-210], in 14.9 Å² and 33 atoms; the film is strained by +0.2% and +0.2% in the plane and +0.0% along its normal", "values": {"valence_offset_eV": 0.3, "conduction_offset_eV": 1.39, "work_of_separation_J_per_m2": 0.53, "shortest_distance_across_A": 2.79, "interface_dipole_eV": 0.4, "alignment": "a broken gap (type III), with the lower conduction edge in Ge₄As₂Te₇ and the higher valence edge in CaZn₂As₂"}, "standard_errors": {"valence_offset_eV": 0.2, "conduction_offset_eV": 0.2, "interface_dipole_eV": 0.2}, "definitions": {"valence_offset_eV": "The film's valence edge less the substrate's.", "conduction_offset_eV": "The film's conduction edge less the substrate's.", "work_of_separation_J_per_m2": "The energy to part the interface into two relaxed slabs, with the film still strained.", "shortest_distance_across_A": "The shortest distance between an atom of the substrate and one of the film.", "interface_dipole_eV": "How far joining raises the film's levels against the substrate's, from where a common vacuum level puts them.", "standard_errors": "Rough allowances for tied endings, a field in a slab, charge in r²SCAN's bands or a semimetal's gap on the k-mesh. They aren't statistical, and leave out the method's own error."}, "search": ["the learned potential PET-MAD, with D3's dispersion, relaxed 32 placings, and has a work of separation of 0.68 J/m² for this one", "Ge₄As₂Te₇ ends, before relaxing and in one cell of its face, in Te, As at 1.5 Å", "CaZn₂As₂ ends, before relaxing and in one cell of its face, in Zn, As at 0.8 Å, Ca at 2.6 Å"], "other_endings": [], "bonding": "shortest distance across 2.79 Å (Zn–Te, the film's atom first); contacts within 1.17 times their covalent radii and 0.7 Å of both atoms' shortest: Zn–Te 6.7 per nm² at 2.79 Å", "structure": {"cell_A": [[4.142, 0.0, 0.0], [-2.071, 3.587, 0.0], [0.0, 0.0, 64.0]], "symbols": "Te As Te Ge Te Ge Te Ge Te Ge Te As Te Zn As Ca As Zn Zn As Ca As Zn Zn As Ca As Zn Zn As Ca As Zn", "substrate_atoms": 13, "positions_from_the_learned_potential_A": [[0.0, 0.0, 7.52], [0.0, 2.39, 9.06], [2.08, 1.2, 10.89], [0.0, 0.0, 12.56], [0.0, 2.39, 14.35], [2.07, 1.2, 16.06], [0.0, 0.0, 17.82], [0.0, 2.39, 19.59], [2.07, 1.2, 21.3], [2.07, 3.59, 23.09], [0.0, 2.4, 24.79], [2.07, 1.18, 26.62], [-0.0, 0.01, 28.13], [0.01, 2.45, 56.48], [0.01, 0.06, 56.11], [2.09, 1.26, 54.17], [0.01, 2.45, 52.37], [0.01, 0.06, 51.61], [0.01, 2.45, 49.79], [0.01, 0.06, 49.02], [2.08, 1.25, 47.22], [0.01, 2.45, 45.42], [0.01, 0.06, 44.65], [0.01, 2.45, 42.83], [0.01, 0.06, 42.06], [2.08, 1.25, 40.26], [0.01, 2.45, 38.46], [0.01, 0.06, 37.68], [0.01, 2.45, 35.87], [0.01, 0.06, 35.12], [2.08, 1.25, 33.29], [0.01, 2.44, 31.48], [0.01, 0.05, 30.89]], "relaxed_positions_A": [[0.0, 0.0, 7.52], [0.0, 2.39, 9.06], [2.08, 1.2, 10.89], [0.0, 0.0, 12.56], [0.0, 2.39, 14.35], [2.07, 1.2, 16.06], [0.0, 0.0, 17.82], [0.0, 2.39, 19.59], [2.07, 1.2, 21.3], [2.07, 3.59, 23.09], [0.01, 2.39, 24.78], [2.06, 1.19, 26.6], [0.01, -0.01, 28.12], [0.01, 2.44, 56.5], [0.01, 0.05, 56.12], [2.08, 1.25, 54.19], [0.01, 2.44, 52.39], [0.01, 0.05, 51.62], [0.01, 2.44, 49.81], [0.01, 0.05, 49.04], [2.08, 1.25, 47.23], [0.01, 2.44, 45.43], [0.01, 0.05, 44.66], [0.01, 2.44, 42.85], [0.01, 0.05, 42.07], [2.08, 1.25, 40.27], [0.01, 2.44, 38.47], [0.01, 0.05, 37.7], [0.01, 2.44, 35.88], [0.01, 0.05, 35.13], [2.08, 1.24, 33.32], [0.02, 2.44, 31.46], [0.02, 0.04, 30.91]], "largest_force_eV_per_A": 0.02}, "notes_on_the_results": {"warnings": ["Spin–orbit coupling may close or invert Ge₄As₂Te₇'s gap, so its edges may be out by a few tenths of an eV.", "In r²SCAN's narrower gaps the two crystals' bands overlap, so charge that passes between them may make the offsets too small.", "The comparison with measurements had no search of the whole zone, and took every spin–orbit shift from r²SCAN, so it doesn't test how the edges of Ge₄As₂Te₇ are found here."]}, "run_times": ["structure search with the learned potential PET-MAD and D3 (33 atoms): 89 s on 16 vCPUs (AMD EPYC).", "r²SCAN+rVV10 potentials and edges of a bulk crystal in our DFT code, 2 runs (5 to 13 atoms): 8 s each on 16 vCPUs (AMD EPYC, Intel Xeon).", "HSE06 band edges of a bulk crystal in our DFT code, 2 runs (5 to 13 atoms): 12 to 43 s each on 16 vCPUs (AMD EPYC, Intel Xeon).", "r²SCAN+rVV10 relaxation of a slab in our DFT code, 3 runs (13 to 33 atoms): 31 to 198 s each on 16 vCPUs (AMD EPYC, Intel Xeon).", "r²SCAN+rVV10 single point of a slab in our DFT code, 3 runs (13 to 33 atoms): 7 to 34 s each on 16 vCPUs (AMD EPYC).", "HSE06 band edges of Ge₄As₂Te₇, at listed points and over the zone, in our DFT code (13 atoms): 103 s on 16 vCPUs (AMD EPYC).", "HSE06 band edges of Ge₄As₂Te₇ over the zone, without and with spin–orbit coupling, each started from r²SCAN, in our DFT code (13 atoms): 436 s on 16 vCPUs (Intel Xeon).", "HSE06 band edges of CaZn₂As₂, at listed points and over the zone, in our DFT code (5 atoms): 13 s on 16 vCPUs (AMD EPYC)."]}